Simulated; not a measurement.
{"property": "how strain changes a point defect's energies", "host": "zinc-blende GaAs", "formula": "GaAs", "defect": "O on a site of As paired with O on a site of As", "symbol": "O_As–O_As", "method": "Plane-wave PAW DFT, in a supercell of 256 sites with one k-point away from Γ, Gaussian smearing of 0.01 eV and no symmetry, at 0 K and without vibrations, dispersion or spin–orbit coupling. Each charge starts from its own lowest site, structure and spin, which a search of many sites, rebonded shapes and random moves had found in r²SCAN and HSE06, without strain and with an older build. Other low shapes or spins were tried again here, and any that came lower was taken. HSE06 relaxed the atoms to 0.005 eV/Å without strain, and to 0.01 at each strain of the series. DD-r²SCAN and r²SCAN each moved the atoms again, without strain. Each method has its own lattice and elastic constants, and its cutoff's middle is 510 eV in HSE06, 570 eV in DD-r²SCAN and 570 eV in r²SCAN. DD-r²SCAN is a dielectric-dependent global hybrid on r²SCAN, whose 8.6% of exact exchange is the inverse of r²SCAN's optical permittivity. G₀W₀ gives only the slope of the host's gap, on r²SCAN's orbitals and lattice and among 6×6×6 k-points, and warned that its gap or screening isn't converged. Each relaxed cell was searched for lower electronic states. A strained one starts from the unstrained structure and magnetic order, so another form may come lower under strain. Dipoles come from the stress less the perfect supercell's, averaged over the defect's own symmetry. Charged formation energies have Kumagai and Oba's correction, with r²SCAN's static permittivity and its slope in the strain. Their dipoles take the band edge's own slope, in place of the program's estimated offset.", "known_error": "Against measurements, and as a share of their mean size, HSE06 missed the volumes of 12 dopants in Si, Ge, GaAs and diamond by 20% on average, the pressure shifts of 16 levels in Si, Ge, GaAs and InP by 19%, and the traceless dipoles of 6 defects in Si and diamond by 26%, with every clear sign right. Most of those levels' shifts are largely the band's own. No other host was checked, and so no oxide or nitride.", "definitions": "Strain and stress are positive in tension. The conventional cell's a lies along x and its b in the plane of x and y, and tensors are listed as xx, yy, zz, yz, xz and xy. The elastic dipole is minus the formation energy's slope in the strain, with the atoms' chemical potentials fixed. The relaxation volume is that energy's slope in the pressure, where 1 Å³ is 6.24 meV/GPa. It's the crystal's change of volume at a fixed number of sites. An atom's listed neighbours are only its nearest, and may leave out bonds that are over about a tenth longer. A charged defect's values depend on where its electrons go, and have the Fermi level tied to the valence band's top unless they name the conduction band. Where a strain splits either edge, dipoles and slopes take its mean, while the series takes the highest valence state and the lowest conduction one. Under biaxial strain the crystal is a film on the named plane with a free face, and under uniaxial stress a bar along the named direction with free sides, both by linear elasticity. Slopes are for the printed orientation under each equivalent plane or direction. The series takes at each sign the one that lowers the energy most, as if the defect could turn.", "notes": ["By the search it can also take the charge 0, at which it wasn't strained."], "host_crystal": {"space_group": "F-43m", "a_b_c_Å": {"HSE06": [5.683, 5.683, 5.683], "DD-r²SCAN": [5.658, 5.658, 5.658], "r²SCAN": [5.668, 5.668, 5.668]}, "volume_per_atom_Å3": {"HSE06": 22.95, "DD-r²SCAN": 22.64, "r²SCAN": 22.76}, "bulk_modulus_GPa": {"HSE06": 72, "DD-r²SCAN": 75, "r²SCAN": 72}, "elastic_constants_in_HSE06_GPa": {"C11": 117, "C12": 50, "C44": 60}, "band_gap_eV": {"HSE06": 1.29, "DD-r²SCAN": 1.4, "r²SCAN": 0.96}, "gap_under_pressure_meV_per_GPa": {"HSE06": 118.0, "DD-r²SCAN": 113.3, "r²SCAN": 110.7, "G₀W₀": 123.9}, "dipole_to_add_per_unit_charge_for_the_conduction_band_in_HSE06_eV": [8.5, 8.5, 8.5, 0.0, 0.0, 0.0]}, "states": [{"charge": 2, "net_spin_μB": 0, "structure_in_HSE06": {"point_group_within_0.04_Å": "mm2", "in_words": "One O has 3 Ga at 1.97 to 2.02 Å, and lies 0.60 Å from a site of As, which in the perfect crystal has 4 neighbours at a mean 2.46 Å. A second has the same distances. The host's other largest moves are Ga by 0.54 Å, Ga by 0.51 Å, Ga by 0.51 Å and Ga by 0.31 Å.", "nearest_atoms_Å": ["O -1.08 -1.08 0.00", "O 1.08 1.08 0.00", "Ga 0.00 0.00 1.24", "Ga -0.13 -2.57 -0.97", "Ga -2.58 -0.13 -0.97", "Ga 2.57 0.13 -0.97", "Ga 0.13 2.58 -0.97", "Ga 3.15 3.15 2.06", "Ga -3.15 -3.15 2.06"]}, "Bader_charges_and_volumes_in_HSE06": "O -1.31 e and 17.7 Å³; O -1.31 e and 17.7 Å³; the perfect host's As -0.81 e and 29.4 Å³; the perfect host's Ga +0.81 e and 16.5 Å³", "elastic_dipole_eV": {"HSE06": [-10.3, -10.3, -11.5, 0.0, 0.0, 8.4], "DD-r²SCAN": [-10.6, -10.6, -11.8, 0.0, 0.0, 8.3], "r²SCAN": [-10.1, -10.1, -11.4, 0.0, 0.0, 7.9]}, "relaxation_volume_Å3": {"HSE06": -23.8, "DD-r²SCAN": -23.5, "r²SCAN": -23.3}, "relaxation_volume_with_the_Fermi_level_at_the_conduction_band_Å3": {"HSE06": 14.0, "DD-r²SCAN": 12.8, "r²SCAN": 12.1}, "slopes_of_the_formation_energy": {"meV_per_%_of_biaxial_strain": {"(0 0 1)": {"HSE06": 109, "DD-r²SCAN": 110, "r²SCAN": 105}, "(0 1 0), (1 0 0)": {"HSE06": 130, "DD-r²SCAN": 134, "r²SCAN": 128}}, "meV_per_%_of_strain_under_uniaxial_stress": {"[1 1 0]": {"HSE06": -33, "DD-r²SCAN": -30, "r²SCAN": -29}, "[1 -1 0]": {"HSE06": 139, "DD-r²SCAN": 138, "r²SCAN": 133}, "[1 0 -1], [0 1 1], [0 1 -1], [1 0 1]": {"HSE06": 64, "DD-r²SCAN": 66, "r²SCAN": 63}}}}], "agreement_of_the_methods": "Each of the defect's volumes and slopes has 3 methods. Of the 7 that aren't close to zero, they agree on every sign, and their range is a median 5% of the largest size.", "series_in_HSE06": {"hydrostatic_pressure": {"volume_change_%": [-1.5, 0.0, 1.5], "pressure_GPa": [1.12, 0.0, -1.04], "band_gap_eV": [1.413, 1.285, 1.158], "charge_+2": {"change_in_formation_energy_meV": [-166, 0, 153], "the_same_at_the_conduction_band_meV": [90, 0, -101], "mean_distance_from_O_to_its_3_nearest_Ga_Å": [1.997, 2.003, 2.01]}}, "biaxial_strain_on_(0 0 1)_unless_another_is_named": {"strain_%": [-2.0, -1.0, 0.0, 1.0, 2.0], "stress_GPa": [-2.67, -1.29, 0.0, 1.2, 2.32], "volume_change_per_unit_strain": 1.15, "band_gap_eV": [1.393, 1.343, 1.285, 1.115, 0.947], "rise_of_the_valence_top_beyond_its_mean_slope_meV": [83, 39, 0, 72, 139], "what_spin–orbit_coupling_would_add_to_that_rise_meV": [1, 0, 0, -30, -49], "charge_+2": {"plane": ["(0 1 0)", "(0 1 0)", null, "(0 0 1)", "(0 0 1)"], "change_in_formation_energy_meV": [-151, -65, 0, 240, 450], "the_same_at_the_conduction_band_meV": [65, 50, 0, -101, -226], "mean_distance_from_O_to_its_3_nearest_Ga_Å": [1.994, 1.999, 2.003, 2.009, 2.014]}}, "uniaxial_stress_along_[1 1 0]_unless_another_is_named": {"strain_%": [-1.0, 0.0, 1.0], "stress_GPa": [-1.25, 0.0, 1.19], "volume_change_per_unit_strain": 0.56, "band_gap_eV": [1.271, 1.285, 1.201], "rise_of_the_valence_top_beyond_its_mean_slope_meV": [60, 0, 34], "what_spin–orbit_coupling_would_add_to_that_rise_meV": [-25, 0, -7], "charge_+2": {"direction": ["[1 -1 0]", null, "[1 1 0]"], "change_in_formation_energy_meV": [-23, 0, 28], "the_same_at_the_conduction_band_meV": [-52, 0, -140], "mean_distance_from_O_to_its_3_nearest_Ga_Å": [1.998, 2.003, 2.003]}}}, "run_times": ["r²SCAN relaxation and search for lower states of the perfect supercell, in the DFT code (256 atoms): 332 s on 32 vCPUs (AMD EPYC).", "r²SCAN relaxation, in the DFT code, 2 runs (256 atoms): 129 to 271 s each on 32 vCPUs (AMD EPYC).", "HSE06 relaxation and search for lower states of the perfect supercell, in the DFT code (256 atoms): 126 s on one H200.", "HSE06 relaxation and search for lower states, in the DFT code (256 atoms): 119 s on one H200.", "HSE06 relaxations and searches for lower states under strain of the perfect supercell, in the DFT code, 2 runs (256 atoms): 252 to 480 s each on one H100.", "HSE06 relaxations and searches for lower states under strain of the perfect supercell, in the DFT code, 3 runs (256 atoms): 242 to 459 s each on one H200.", "HSE06 relaxations and searches for lower states under strain, in the DFT code (256 atoms): 917 s on one H200.", "DD-r²SCAN relaxation and search for lower states of the perfect supercell, in the DFT code (256 atoms): 180 s on one H100.", "DD-r²SCAN relaxation and search for lower states, in the DFT code (256 atoms): 159 s on one H200.", "r²SCAN relaxation and search for lower states, in the DFT code (256 atoms): 638 s on 32 vCPUs (Intel Xeon)."]}